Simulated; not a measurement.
{"title": "Diffusion of Zn through Nb₄N₃, as an interstitial", "series": ["Guests in Nb₄N₃, between the sites", "Zn in conducting nitrides, between the sites"], "method": "Plane-wave PAW DFT in our DFT code, in a neutral periodic cell of the ideal crystal, of fixed size, at 0 K, with no zero-point energy or spin–orbit coupling. The learned potentials PET-MAD-S 1.6 and PET-OMat-S 1.0 proposed starting structures, and give none of the values. r²SCAN relaxed them with quicker settings: a 2×2×2 k-mesh, a smearing of 0.2 eV, coarser grids, larger cores for a host's late metals, and plane waves that fade out around 390 eV. r²SCAN's energies are single points at those structures, on a 6×6×6 mesh (interpolated from a coarser one) with that cutoff at 510 eV and a search for lower electronic and magnetic states, and are extrapolated from a smearing of 0.1 eV to none. PBEsol, RPBE and optB86b-vdW gave single points on the coarse mesh, with spin only where r²SCAN has moments and with those structures stretched to each one's own lattice, and take r²SCAN's correction for the mesh.", "search": "As the barrier was high, each potential first led a narrow search of its own. Since a low form had been set aside, a wider search let a displaced atom go about 6.1 Å from the guest, in place of 4.7. That one is kept, and with the quicker settings its highest saddle lay 0.31 eV lower in r²SCAN. In it the potential found 17 forms and tried 61 paths between them. Over all the searches, r²SCAN made 57 relaxations, screened the saddles that could matter by single points, and made 32 climbing-image elastic bands, from bent starts. No saddle's vibrations were calculated. The search lets the guest push out a host atom that stays near, but adds no other defect to the ideal crystal. This is diffusion through the perfect lattice, while in a real film grain boundaries are often much faster.", "definitions": "The migration barrier is the highest saddle of the lowest path found on which the guest can travel without end, over the defect's lowest form. The highest saddle over the guest's own element is the solution energy plus the barrier. The guest comes from hexagonal close-packed Zn. A relaxation volume is by how much the defect would swell the crystal at a fixed shape (which the bulk modulus also assumes), and directions are on the conventional cell's three axes.", "known_errors": "Interstitials' barriers in compounds haven't been checked against measurements. In tests, a final mesh 1.6 times as dense moved 9 barriers by 0.01 eV on average (0.4% of their size, and 0.03 eV at most), and 21 vacancies' formation energies by 0.03 eV on average (1.4% of their size, and 0.13 eV at most). Cells of twice the size moved 14 barriers by 0.09 eV on average (3.0% of their size, and 0.39 eV at most), and 12 vacancies' formation energies by 0.07 eV on average (2.3% of their size, and 0.29 eV at most). VASP in our DFT code's place moved 7 barriers by 0.01 eV on average (0.3% of their size, and 0.02 eV at most), and 4 vacancies' formation energies by 0.01 eV on average (0.3% of their size, and 0.02 eV at most). The search can miss a lower path or form. Of 53 routes that a test searched again, twice as hard and with other potentials, 4 ended with a saddle or a resting form over 0.1 eV lower, and 2 with one that much higher, by up to 23% of the barrier. ", "host": {"name": "Nb₄N₃", "structure": "Nb₄N₃ type, which is rock salt with ordered vacancies on a quarter of the nitrogen sites", "space_group": "I4/mmm (139)", "r²SCAN lattice constants, Å": [4.396, 4.396, 8.615], "r²SCAN bulk modulus, GPa": 299, "supercell": "112 sites, at least 12.31 Å from their images", "formation energy, eV per atom": {"r²SCAN": -1.13, "PBEsol": -1.17, "RPBE": -0.84, "optB86b-vdW": -1.16}, "r²SCAN mean Bader charges, e": {"Nb": 1.36, "N": -1.82}, "r²SCAN chemical potentials, in eV from the pure elements'": {"Nb-rich (where N vacancies cost nothing)": {"Nb": -0.1, "N": -2.51}, "N-rich (where Nb vacancies cost nothing)": {"Nb": -1.73, "N": -0.34}}}, "values": {"migration barrier, eV": {"r²SCAN": 3.52, "PBEsol": 3.85, "RPBE": 3.45, "optB86b-vdW": 3.7}, "solution energy, eV": {"r²SCAN": 3.75, "PBEsol": 3.45, "RPBE": 3.68, "optB86b-vdW": 3.44}, "highest saddle over the guest's own element, eV": {"r²SCAN": 7.27, "PBEsol": 7.3, "RPBE": 7.13, "optB86b-vdW": 7.14}, "directions": "That barrier is for travel within the (0 0 1) plane or any equivalent.", "migration barrier in all three dimensions (an upper bound), eV": {"r²SCAN": 4.45, "PBEsol": 4.61, "RPBE": 4.13, "optB86b-vdW": 4.53}, "agreement": "r²SCAN, PBEsol, RPBE and optB86b-vdW put the migration barrier from 3.45 to 3.85 eV, a spread of 11% of r²SCAN's value."}, "rates": {"about": "Each is log₁₀ of a rate in s⁻¹, as ν exp(−E/kT) with that functional's energy. ν is 4.6 THz, the frequency in a sine-shaped well of the limiting hop's r²SCAN height, length and mass. That leaves out the entropy and the number of equivalent hops, which can add two or more decades, and an error of 0.1 eV is 0.75 decades at 400 °C.", "one interstitial's passages over the highest saddle": {"100 °C": {"r²SCAN": -34.9, "PBEsol": -39.3, "RPBE": -33.9, "optB86b-vdW": -37.3}, "400 °C": {"r²SCAN": -13.7, "PBEsol": -16.1, "RPBE": -13.2, "optB86b-vdW": -15.1}, "800 °C": {"r²SCAN": -3.9, "PBEsol": -5.4, "RPBE": -3.5, "optB86b-vdW": -4.7}}}, "the lowest form, in r²SCAN": {"form": "The guest lies off the sites, 2.08 Å from the nearest.", "guest's nearest atoms' distances, Å": {"Nb": [2.36, 2.36, 2.4, 2.4, 2.4, 2.4]}, "guest's Bader charge, e": -0.89, "guest's Bader volume, Å³": 13.7, "guest's moment, μB": 0.0, "relaxation volume, Å³": 12.5, "atoms around the guest (x y z from it, Å)": "Nb 0.00 0.00 2.36; Nb 0.00 0.00 -2.36; Nb 0.00 2.40 0.00; Nb 2.40 0.00 0.00; Nb -2.40 0.00 0.00; Nb 0.00 -2.40 0.00; N 2.21 0.00 2.16; N 0.00 2.22 2.16; N -2.21 0.00 2.16; N 0.00 2.21 -2.16; N 0.00 -2.21 2.16; N 2.21 0.00 -2.16; N 0.00 -2.22 -2.16; N -2.22 0.00 -2.16; N 2.21 2.21 0.00; N -2.21 2.21 0.00; N 2.21 -2.21 0.00; N -2.21 -2.21 0.00"}, "the highest saddle, in r²SCAN": {"on a hop in which": "the guest moves 3.0 Å", "guest's nearest atoms' distances, Å": {"Nb": [2.22, 2.22, 2.56, 2.6, 2.64, 2.67], "N": [2.72, 2.76, 2.79, 2.8]}, "guest's Bader charge, e": -0.65, "guest's Bader volume, Å³": 13.6, "guest's moment, μB": 0.0, "relaxation volume, Å³": 16.7, "atoms around the guest (x y z from it, Å)": "Nb 1.60 0.05 1.53; Nb -1.68 0.00 -1.45; Nb 1.01 2.13 -1.00; Nb 1.00 -2.16 -1.05; Nb -1.15 -2.12 1.09; Nb -1.14 2.16 1.10; N 1.09 -2.18 1.21; N -1.27 -2.20 -1.08; N -1.26 2.25 -1.07; N 1.10 2.24 1.25; Nb 1.00 -0.01 -3.05; Nb 3.17 0.02 -0.98; Nb -1.15 0.03 3.22"}, "path": {"about": "Energies here are r²SCAN's with the quicker settings, over form A, which is the lowest with the final ones. These hops can be repeated without end, and each round advances the guest by 4.4 Å along [0 1 0] on average.", "forms": {"A": {"energy, eV": 0.0, "form": "The guest lies off the sites, 2.08 Å from the nearest."}, "B": {"energy, eV": 1.1, "form": "The guest lies off the sites, 2.06 Å from the nearest. Empty or shared site: N (3.0 Å from the guest). An atom of N (5.3 Å from the guest) lies off the sites, 2.14 Å from an atom of Nb."}, "C": {"energy, eV": 2.09, "form": "The guest is on a site of N, 0.06 Å from its centre. An atom of N (3.1 Å from the guest) lies off the sites, 2.14 Å from an atom of Nb."}}, "hops": [{"from": "A", "to": "B", "in which": "an atom of N moves 3.08 Å", "top, eV": 3.32}, {"from": "B", "to": "C", "in which": "the guest moves 3.0 Å", "top, eV": 3.64}, {"from": "C", "to": "B", "in which": "the guest moves 3.0 Å", "top, eV": 3.64}, {"from": "B", "to": "A", "in which": "an atom of N moves 3.08 Å", "top, eV": 3.32}]}, "run_times": ["r²SCAN relaxation of the perfect supercell, in our DFT code (112 atoms): 61 s on 16 vCPUs (AMD EPYC).", "r²SCAN single points at the full cutoff, on the fine mesh with a search for lower electronic states, and on the coarse mesh, in our DFT code (112 atoms): 877 s on 16 vCPUs (AMD EPYC).", "single points in PBEsol, RPBE, optB86b-vdW, in our DFT code (112 atoms): 143 s on 8 vCPUs (AMD EPYC).", "relaxations of a reference crystal or molecule in each functional, in our DFT code, 8 runs (1 to 7 atoms): 7 to 106 s each on 8 vCPUs (AMD EPYC).", "a search for forms and paths with the learned potential PET-OMat-S 1.0, which only proposes structures, 2 runs (113 atoms): 690 to 1,865 s each on 8 vCPUs (Intel Xeon).", "a stretch of the search for the lowest path, which is many r²SCAN relaxations and elastic bands, in our DFT code, 3 runs (113 atoms): 228 to 629 s each on one H100.", "a search for forms and paths with the learned potential PET-MAD-S 1.6, which only proposes structures (113 atoms): 5,485 s on 8 vCPUs (AMD EPYC).", "r²SCAN single points at the full cutoff, on the fine mesh with a search for lower electronic states, and on the coarse mesh, in our DFT code, 4 runs (113 atoms): 39 to 44 s each on one H100.", "single points in PBEsol, RPBE, optB86b-vdW, in our DFT code (113 atoms): 27 s on one H100."]}